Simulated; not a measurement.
{"property": "core-level binding energies and their shifts (XPS)", "surface": "bare monoclinic ZrO₂(-111)", "species": "RuO4 (ruthenium tetroxide), adsorbed whole. 3 of its O are each bonded to 1 Zr of the surface; its Ru is bonded to 1 O of the surface.", "structure_from": "r²SCAN+rVV10 in our DFT code relaxed it, after a search with a learned potential. It's the lowest structure found in which the adsorbate stays whole, and its reactions, which may lead lower, weren't searched for. In that functional it lies at -1.33 eV from the clean slab and the free adsorbate.", "series": ["Core levels after adsorption of compounds of Ru on bare monoclinic ZrO₂(-111), changing the ligands", "Core levels after adsorption of RuO4 on bare oxides, changing the oxide", "Core levels after adsorption of RuO4 on monoclinic ZrO₂(-111), changing how the surface is ended"], "method": "r²SCAN in VASP 6.6.1, with plane waves and PAW, as differences of total energies with and without a core hole.", "binding_energy_eV": null, "no_result": "With the species the slab's permittivity came out at 7.4, against the clean face's 4.9. So it has loose electrons, which our correction for the hole's images doesn't fit.", "run_times": ["the ground state of a slab in VASP, in PBEsol and then r²SCAN and then HSE06, with its answer to a field (113 atoms): 2,592 s on 16 vCPUs (Intel Xeon).", "a core hole of a slab in VASP, in PBEsol and then r²SCAN and then HSE06, 5 runs (113 atoms): 1,834 to 3,348 s each on 16 vCPUs (AMD EPYC).", "a core hole of a slab in VASP, in r²SCAN and then HSE06, 2 runs (113 atoms): 2,621 to 3,515 s each on 16 vCPUs (AMD EPYC)."]}